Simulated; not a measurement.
{"property": "nucleation of a metal on a surface: a small cluster, flat against heaped", "metal": "Mn", "atoms": 3, "substrate": "Ru(0001), with a quarter layer of O in hcp hollows (2×2)", "series": ["Mn clusters on Ru(0001), with a quarter layer of O in hcp hollows (2×2), by the number of atoms", "Clusters of 3 atoms on Ru(0001), with a quarter layer of O in hcp hollows (2×2), by the metal", "Clusters of 3 Mn atoms, by the substrate"], "slab": "The slab was cut from the bulk crystal, with 4 atomic layers. The lowest 2 are held at the bulk's places. Its cell has 68 atoms.", "method": "Plane-wave PAW DFT, with a dipole correction, a 3×3 k-mesh and 0.15 eV of Gaussian smearing, from which the energies are extrapolated to none. r²SCAN+rVV10 (cutoff 570 eV) chose the structures. RPBE (510 eV) and PBEsol (510 eV) relaxed those again wherever they give a value, with no wider search. All are on r²SCAN+rVV10's lattice. In the DFT code each final energy had a search for lower electronic states with collinear spins, which doesn't try every magnetic order. There is no spin–orbit, zero-point or thermal term, and no vibrations were calculated. The free atom is in each method's lowest state, which needn't be the real atom's.", "search": "The learned potentials PET-MAD-S v1.6.0 and PET-OMat-S v1.0.0 (with D3) and a third one relaxed 370 random, grown and altered starts, and any that split or came within 4.3 Å of its periodic image was dropped. r²SCAN+rVV10 at 450 eV on a 2×2 k-mesh shifted off Γ began to relax 13 of their low structures, and went on with 5, of which 2 had the full settings. A potential also chose some of the relaxations' steps, but every structure here ends on DFT's own forces (at most 0.06 eV/Å, or 0.08 in the other relaxed methods).", "definitions": "A cluster is heaped if an atom sits on top of others, or stands over 1.2 Å above one and clearly further from the slab, so an upright one counts. Any other is called flat, and can be tilted, puckered or even three-dimensional. Either may be a saddle. One under which a bond of the slab has parted counts apart, as reacted. Reactions, alloying and defects weren't searched for. But for their difference, the energies are of the lower of flat and heaped, and a positive binding is a gain.", "known_errors": "This method missed our own marks against measurements. In r²SCAN+rVV10, dimers' binding on metals had a median error of 47% (0.09 eV; always guessing the measured median gives 34%), too strong in 6 of 14, with the right sign in 10 of 11 changes over 0.1 eV. Lone atoms' binding, nearly all on metals, had a median error of 26% (0.53 eV; always guessing the measured median gives 15%), too strong in 21 of 26, with the right sign in 48 of 62 changes over 0.1 eV. Whether the flat cluster of six is the lower gave the observed wetting in 50 of 59 pairs, and wrongly said 'wets' in 9 and 'does not wet' in 0, while guessing that metals alone are wetted gets 50. No nitride, silica or passivated face was among these. A search of twice the effort from another seed, on 25 random pairs of this sort, ended over 0.1 eV lower for 8 of 129 structures and as much higher for 1 (by at most 1.2 eV, or 11% of that one's binding against free atoms). It found 6 forms that the first hadn't, and missed 3. With a denser mesh (and a metal one layer thicker) or a wider sheet, the binding per atom of 12 clusters of four against free atoms moved by at most 0.09 eV (2%). Heaped less flat moved by at most 0.11 eV (10% of its mean size), but for one case whose new search missed the lowest heap, by 2.0 eV.", "doubts": ["Some of these results are doubtful; see the notes after them."], "energies_eV": {"binding per atom, against lone adatoms": {"r²SCAN+rVV10": 0.23, "RPBE": 0.27, "PBEsol": 0.35}, "binding of the last atom, against a lone adatom": {"r²SCAN+rVV10": 0.34, "RPBE": 0.42, "PBEsol": 0.59}, "binding per atom, against free atoms": {"r²SCAN+rVV10": 3.46, "RPBE": 2.8, "PBEsol": 3.83}}, "agreement_on_the_sign": {"binding per atom, against lone adatoms": "all 3 methods agree"}, "forms_not_found": {"heaped": "The potentials' search gave no heaped structure, so DFT tried none."}, "reacted_over_the_lowest_intact_in_r²SCAN+rVV10_eV": -1.67, "structures_in_r²SCAN+rVV10": {"surface_cell_ang": [[10.79, 0.0], [-5.39, 9.34]], "flat": {"shape": "planar", "raised_atoms": 0, "distances_between_neighbours_ang": [2.63, 2.63, 2.74], "each_atom's_nearest_in_the_slab_ang": ["O 1.95", "O 2.00", "O 1.97"], "heights_over_the_clean_slab's_highest_atom_but_H_ang": [1.03, 0.99, 1.09], "largest_move_of_a_slab_atom_but_H_ang": 0.18, "bader_charge_e": 1.92, "atoms'_Hirshfeld_moments_muB": [4.2, 4.2, -4.4], "moment_of_the_cell_muB": 3.9, "work_function_eV": 4.11, "binding_within_the_cluster_lifted_off_and_frozen_eV": 1.91, "binding_of_that_frozen_cluster_to_the_slab_eV": 8.47, "distance_to_its_periodic_image_ang": 8.2, "atoms_from_its_middle_ang": ["Mn -1.07 -1.14 -0.01", "Mn 1.53 -0.29 -0.05", "Mn -0.46 1.42 0.06"], "nearest_slab_atoms_ang": ["O -2.74 -1.66 -0.87", "O -0.01 3.09 -0.88", "O 2.74 -1.64 -0.89", "Ru 2.75 -0.02 -2.22", "Ru -1.32 -2.49 -2.20", "Ru -1.42 2.27 -2.20", "Ru 0.01 -0.10 -2.18", "Ru -2.70 0.01 -2.13", "Ru 1.43 2.21 -2.11", "Ru 1.27 -2.46 -2.12"]}, "reacted": {"shape": "planar", "distances_between_neighbours_ang": [2.7, 2.84, 3.08], "each_atom's_nearest_in_the_slab_ang": ["O 1.93", "O 1.91, O 2.01", "O 1.95"], "heights_over_the_clean_slab's_highest_atom_but_H_ang": [0.91, 1.01, 0.93], "slab_bonds_parted": {"O–Ru": 3}, "largest_move_of_a_slab_atom_but_H_ang": 2.71, "bader_charge_e": 2.89, "atoms'_Hirshfeld_moments_muB": [4.1, 4.1, -4.2], "moment_of_the_cell_muB": 2.6, "work_function_eV": 4.24, "distance_to_its_periodic_image_ang": 7.8, "atoms_from_its_middle_ang": ["Mn 1.14 -1.03 -0.04", "Mn 0.40 1.71 0.06", "Mn -1.54 -0.69 -0.02"], "nearest_slab_atoms_ang": ["O -0.05 0.10 0.97", "O 1.07 3.44 -0.72", "Ru -1.61 0.58 -2.15", "Ru 2.43 -1.87 -2.08", "Ru -0.31 2.84 -2.14", "Ru -0.23 -1.88 -2.09", "Ru 1.09 0.51 -2.15", "Ru -2.97 -1.84 -2.09", "O 3.86 -1.05 -0.90", "Ru 2.52 2.79 -2.05"]}}, "lone_adatom": {"binding_against_the_free_atom_eV": {"r²SCAN+rVV10": 3.23, "RPBE": 2.54, "PBEsol": 3.49}, "in_r²SCAN+rVV10": {"each_atom's_nearest_in_the_slab_ang": ["O 2.03"], "heights_over_the_clean_slab's_highest_atom_but_H_ang": [0.93], "largest_move_of_a_slab_atom_but_H_ang": 0.16, "bader_charge_e": 0.82, "atoms'_Hirshfeld_moments_muB": [4.6], "moment_of_the_cell_muB": 2.5, "work_function_eV": 4.5}}, "free_atom's_unpaired_electrons": {"r²SCAN+rVV10": 5.0, "RPBE": 5.0, "PBEsol": 5.0}, "clean_slab_in_r²SCAN+rVV10": {"work_function_eV": 5.3}, "other_runs": "Those of the lone adatom, the clean slab and the other references are in this pair's record of two atoms, and each smaller cluster's in its own.", "notes_on_the_results": {"doubts": ["With 2 and 3 Mn a reacted structure lies lower in r²SCAN+rVV10, so the intact ones that the energies use are only metastable.", "The clean slab is magnetic in r²SCAN+rVV10, which may be an artefact, and the energies there include whatever of that magnetism the metal quenches."]}, "run_times": ["relaxations with a learned potential, and not DFT, 3 runs (71 atoms): 1 to 12 s each on one shared H100.", "search for a cluster's structures on the learned potential PET-MAD-S v1.6.0 (71 atoms): 601 s on 8 vCPUs (AMD EPYC).", "search for a cluster's structures on the learned potential PET-OMat-S v1.0.0 (71 atoms): 192 s on 8 vCPUs (Intel Xeon).", "r²SCAN+rVV10 points of a first look at a cluster, in the DFT code, 5 runs (71 atoms): 244 to 842 s each on 8 vCPUs (AMD EPYC, AMD EPYC 9755, Intel Xeon).", "r²SCAN+rVV10 points of a first look at a cluster (first steps chosen on PET-MAD-S v1.6.0, corrected to them), in the DFT code, 4 runs (71 atoms): 482 to 1,154 s each on 8 vCPUs (AMD EPYC, Intel Xeon).", "r²SCAN+rVV10 points of a first look at a cluster (first steps chosen on PET-OMat-S v1.0.0, corrected to them), in the DFT code, 4 runs (71 atoms): 328 to 402 s each on 8 vCPUs (AMD EPYC, AMD EPYC 9755, Intel Xeon).", "r²SCAN+rVV10 points that relax a cluster, in the DFT code, 2 runs (71 atoms): 233 to 269 s each on 8 vCPUs (AMD EPYC 9755, Intel Xeon).", "r²SCAN+rVV10 points that relax a cluster (first steps chosen on PET-MAD-S v1.6.0, corrected to them), in the DFT code, 2 runs (71 atoms): 364 to 962 s each on 8 vCPUs (AMD EPYC, Intel Xeon).", "r²SCAN+rVV10 points that relax a cluster, with the search for lower states, in the DFT code, 3 runs (71 atoms): 2,773 to 6,212 s each on 16 vCPUs (Intel Xeon).", "RPBE points that relax a cluster, with the search for lower states, in the DFT code (71 atoms): 1,572 s on 16 vCPUs (Intel Xeon).", "PBEsol points that relax a cluster, with the search for lower states, in the DFT code (71 atoms): 1,033 s on 16 vCPUs (AMD EPYC).", "r²SCAN+rVV10 single points of a cluster lifted off its slab, with the search for lower states, in the DFT code (3 atoms): 373 s on 8 vCPUs (Intel Xeon)."]}